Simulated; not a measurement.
{"reaction": "Ir(CH2CHCHCH2)Cp + SiH4 → Ir(CH2CHCHCH2)(SiH3) + CpH", "what": "Silylation in the gas: the SiH3 of SiH4 takes the place of Cp on Ir, and that leaves with its H.", "abbreviations": {"CpH": "cyclopentadiene, C5H6", "Cp": "cyclopentadienyl, C5H5", "CH2CHCHCH2": "butadiene"}, "about": "One reaction of two uncharged molecules in the gas. The first is a precursor for atomic layer or chemical vapour deposition, a fragment of one or the product of its earlier exchanges, and the other a co-reactant, etchant, by-product or radical that it may meet. Such reactions run where doses overlap, and are only analogues of those on a surface. The reaction was listed by rule, so the same pair may react faster in another way, and its molecules may never have been made. Each is taken as a monomer, though some, such as BH3 and many of Al's, dimerise. Formulas show which atoms are joined, and no multiple bonds.", "method": {"program": "PySCF 2.15.1, in Gaussian basis sets with density fitting. Elements beyond Kr have scalar-relativistic core potentials, and lighter ones no relativity.", "search": "The learned potential OrbMol-v2 searched each molecule's shapes, conformers and spins. It sought the path from random guesses with the bonds half made, and by drawing the free molecules together, and followed each saddle down on both sides. Isomers of one complex are taken to interconvert freely.", "structures": "The lowest few forms of each molecule and the lowest path's saddles were relaxed in ωB97X-D3(BJ), in def2-TZVP with def2-SVP on C and H. So were that path's intermediates, and the reactants' complex and the deepest one where the potential binds them by over 34 kJ/mol, in one whole spin. That functional also gave the harmonic vibrations (by finite differences), the dipoles, the Mayer bond orders and the Hirshfeld charges, whose free atoms are spherical, spin-restricted Hartree–Fock ones.", "energies": "Single points on those structures in def2-TZVPD, with no counterpoise correction. ωB97M-V is the main method, and each molecule has the spin that is lowest in it. Open shells are unrestricted, and so is a singlet saddle, pair's complex or molecule with a partly filled d shell, where ωB97X-D3(BJ) finds that lower. Those states were tested for stability only in that functional, from which the others start. The d⁰ molecules of Cr, Ru and Os were tested too, unless a doubt says otherwise, but are taken as open shells only where all four functionals prefer that by 8 kJ/mol or more, since exact exchange favours it. Other singlet molecules are restricted and untested. r²SCAN has no exact exchange, and usually puts barriers too low. Spin–orbit coupling is left out, but for the levels of free O, OH and halogen atoms, which are from separate first-order PBE0 runs in our DFT code.", "CCSD(T)": "On restricted Hartree–Fock orbitals with a frozen core, in def2-TZVPP, plus MP2's change on going to def2-QZVPP. It isn't extrapolated to a complete basis. Transition metals' outer s and p shells, and the d shells of Ga to Br and In to I, are correlated in these valence bases with no counterpoise correction, which overbinds their saddles and complexes (by up to 26 kJ/mol, or 39%, in a few tests in MP2).", "thermal_terms": "Ideal gases at 1 bar, of rigid rotors with unscaled harmonic vibrations, each in one conformer. The entropy of modes under about 100 cm⁻¹ is damped by Grimme's formula. All the methods share these terms.", "rates": "Transition-state theory from the free reactants over each saddle, with Eckart's tunnelling. That is in series with their meeting, as hard spheres 5 Å across, and with the products' parting, by detailed balance with such a meeting (or for a single product, with its falling apart at kT/h). They're forward rates, in the limit of high pressure, with any complex in a steady state. An error of 10 kJ/mol changes one eightfold at 300 °C. The shared entropies' error can be tenfold too, and isn't in the spread."}, "known_errors": ["Against measurements on small molecules, ωB97M-V missed three of our five marks. Its reaction enthalpies are off by 7 kJ/mol on average (8%) in 27 cases with no transition metal, which passed, and by 20 (24%) in 14 with one, which missed. Its 16 rates of abstraction are off threefold on average, which passed. Its 12 other rates are off twentyfold, and their changes between like cases by 106%, which missed. The worst are its only two of transition metals: Ti(NMe2)4 with NH3 is ten million times too slow, for no known reason, and Fe(CO)4 with H2, which changes spin, 20,000 times too fast. Its 20 activation energies are off by 7 kJ/mol (42%), which missed. In that order CCSD(T), which lacks that Ti case, is off by 6%, 16%, elevenfold, eightfold and 21%. Four more cases have no calculated rate. Nearly all the rates are of silanes and germanes, and none is of Mo, W, Ru, Rh or Ir, nor of an exchange between centres, a silylation, an addition to an oxo or a transfer of O.", "In 47 random cases with a rate, most of them small, a separate search from other random starts gave one over ten times higher in 1 (2%), by 300,000 times, and over ten times lower in 2.", "DFT refines only the potential's lowest saddle for a stage, unless that fails. "], "molecules": {"Ir(CH2CHCHCH2)Cp": {"spin": "singlet", "reacting_bonds": ["Ir–C 2.19 Å, order 0.49; summed over that group's 5 donor atoms, 2.16"], "charges_e": ["Ir +0.15"], "dipole_D": 1.31, "symmetry_number": 1}, "SiH4": {"spin": "singlet", "reacting_bonds": ["H–Si 1.48 Å, order 0.96"], "dipole_D": 0.0, "symmetry_number": 12}, "Ir(CH2CHCHCH2)(SiH3)": {"search": "This form is from a further search, which started from a like molecule's form. It's 5 kJ/mol under the first search's in ωB97M-V, from which the path was sought.", "spin": "singlet", "reacting_bonds": ["Ir–Si 2.22 Å, order 1.26"], "charges_e": ["Ir +0.01"], "dipole_D": 1.26, "symmetry_number": 1}, "CpH": {"spin": "singlet", "reacting_bonds": ["H–C 1.11 Å, order 0.92"], "dipole_D": 0.49, "symmetry_number": 2}}, "reaction_enthalpy_at_298_K_kJ_mol": {"ωB97M-V": 200.0, "PW6B95-D3(BJ)": 199.2, "PBE0-D3(BJ)": 189.9, "r²SCAN-D4": 181.7, "CCSD(T)": 207.9, "range": "26.2 kJ/mol, 13% of their mean size", "signs": "agree"}, "of_which_zero_point_kJ_mol": 1.5, "reaction_entropy_at_298_K_J_mol_K": 51.7, "ωB97M-V_reaction_free_energy_at_1_bar_kJ_mol": {"100 °C": 180.6, "200 °C": 175.2, "300 °C": 169.8, "400 °C": 164.4}, "paths": [{"whole_spin": "singlet", "tries": 100, "path": "The lowest found. A lower one may exist.", "stages": [{"saddle_between": "the reactants' complex and an intermediate that of the reacting bonds has only the old Ir–C and the new Ir–Si, by descents on the potential, whose saddle is like this one", "imaginary_mode_cm-1": "190i", "enthalpy_over_the_free_reactants_at_298_K_kJ_mol": {"ωB97M-V": 112.8, "PW6B95-D3(BJ)": 107.2, "PBE0-D3(BJ)": 103.8, "r²SCAN-D4": 98.6, "range": "14.2 kJ/mol, 13% of their mean size", "signs": "agree"}, "of_which_zero_point_kJ_mol": 4.0, "entropy_at_298_K_J_mol_K": -137.0, "parting": ["Ir–C 2.16 Å, order 0.44; summed over that group's 5 donor atoms, 1.51", "H–Si 1.51 Å, order 0.80"], "forming": ["Ir–Si 2.99 Å, order 0.20", "H–C 2.63 Å, order 0.00"], "other_bonds_between_the_two": ["Ir–H 2.08 Å, order 0.14"], "charge_on_the_first_reactants_atoms_e": 0.02, "structure_Å": "Ir 0.00 0.00 0.00; C 0.41 1.14 -1.67; H 0.19 0.62 -2.61; H 1.37 1.67 -1.69; C -0.66 1.77 -0.92; H -0.57 2.75 -0.45; C -1.80 0.94 -0.68; H -2.58 1.29 0.01; C -1.75 -0.41 -1.15; H -2.52 -1.09 -0.75; H -1.47 -0.63 -2.18; C 1.61 -0.42 2.30; H 1.59 0.07 3.27; C 2.06 0.19 1.07; H 2.59 1.14 0.99; C 2.00 -0.81 0.04; H 2.47 -0.76 -0.94; C 1.26 -1.90 0.58; H 1.05 -2.84 0.06; C 1.13 -1.68 2.01; H 0.62 -2.36 2.70; Si -1.50 0.45 2.55; H -0.79 1.74 2.40; H -1.25 -0.64 1.54; H -2.96 0.71 2.48; H -1.17 -0.14 3.87"}, {"saddle_between": "an intermediate that of the reacting bonds has only the old Ir–C and the new Ir–Si and the products' complex, by descents on the potential, whose saddle is like this one", "imaginary_mode_cm-1": "822i", "enthalpy_over_the_free_reactants_at_298_K_kJ_mol": {"ωB97M-V": 113.2, "PW6B95-D3(BJ)": 111.0, "PBE0-D3(BJ)": 92.4, "r²SCAN-D4": 84.6, "range": "28.6 kJ/mol, 29% of their mean size", "signs": "agree"}, "of_which_zero_point_kJ_mol": 0.4, "entropy_at_298_K_J_mol_K": -139.9, "parting": ["Ir–C 2.10 Å, order 0.50; summed over that group's 5 donor atoms, 1.23", "H–Si 2.37 Å, order 0.12"], "forming": ["Ir–Si 2.36 Å, order 0.82", "H–C 1.52 Å, order 0.40"], "other_bonds_between_the_two": ["Ir–H 1.68 Å, order 0.49"], "charge_on_the_first_reactants_atoms_e": 0.11, "structure_Å": "Ir 0.00 0.00 0.00; C -0.39 -0.81 -2.10; H -1.24 -1.48 -1.96; H 0.43 -1.22 -2.71; C -0.53 0.59 -2.05; H 0.14 1.25 -2.60; C -1.42 1.15 -1.07; H -1.48 2.24 -0.95; C -2.10 0.22 -0.20; H -2.66 0.66 0.63; H -2.56 -0.67 -0.63; C 1.16 -1.64 1.47; H 0.66 -2.60 1.65; C 1.93 -0.91 2.47; H 1.82 -1.01 3.55; C 2.60 0.09 1.82; H 3.17 0.89 2.29; C 2.38 -0.03 0.38; H 2.96 0.51 -0.37; C 1.68 -1.25 0.16; H 1.77 -1.91 -0.70; Si 0.01 1.75 1.59; H 0.03 -0.63 1.56; H 0.22 1.38 3.02; H -1.32 2.44 1.58; H 1.00 2.82 1.30"}], "lowest_complexes_found": [{"what": "an intermediate that of the reacting bonds has only the old Ir–C and the new Ir–Si", "enthalpy_over_the_free_reactants_at_298_K_kJ_mol": {"ωB97M-V": -59.1, "PW6B95-D3(BJ)": -46.9, "PBE0-D3(BJ)": -61.7, "r²SCAN-D4": -65.9, "range": "19.0 kJ/mol, 33% of their mean size", "signs": "agree"}, "entropy_at_298_K_J_mol_K": -127.3, "parting": ["Ir–C 2.18 Å, order 0.46; summed over that group's 5 donor atoms, 1.90", "H–Si 2.34 Å, order 0.15"], "forming": ["Ir–Si 2.33 Å, order 0.92", "H–C 2.90 Å, order 0.00"], "other_bonds_between_the_two": ["Ir–H 1.58 Å, order 0.80"], "charge_on_the_first_reactants_atoms_e": 0.16}]}], "rates": {"°C": [100, 200, 300, 400], "log10_rate_constant_cm3_per_molecule_and_s": {"ωB97M-V": [-34.8, -28.8, -24.9, -22.5], "PW6B95-D3(BJ)": [-34.7, -28.7, -24.9, -22.3], "PBE0-D3(BJ)": [-33.4, -27.7, -24.0, -21.6], "r²SCAN-D4": [-32.2, -26.8, -23.3, -21.1], "range": [2.6, 2.0, 1.6, 1.4]}, "ωB97M-V_log10_chance_per_collision": [-25.4, -19.5, -15.7, -13.3], "ωB97M-V_limited_at_300_°C_by": "the products' parting, so this is only a ceiling, and the need to line up can make the real rate far lower", "ωB97M-V_tunnelling_factor_at_the_highest_saddle": [1.0, 1.0, 1.0, 1.0]}, "notes_on_the_results": {"doubts": ["In the product an atom bridges the metal and a Si (Si–H 1.88 Å, order 0.39), which its formula doesn't show."]}, "run_times": ["search over shapes, conformers and spins, with the learned potential OrbMol-v2, 4 runs (5 to 21 atoms): 13 to 171 s each on 4 vCPUs (AMD EPYC, Intel Xeon).", "ωB97X-D3(BJ) relaxations and vibrations, and single points in four functionals, in PySCF, 2 runs (15 to 21 atoms): 845 to 1,372 s each on 8 vCPUs (AMD EPYC, Intel Xeon).", "ωB97X-D3(BJ) relaxations and vibrations, and single points in four functionals, in PySCF, 2 runs (5 to 11 atoms): 24 to 154 s each on 4 vCPUs (AMD EPYC).", "search for a reaction's path, with the learned potential OrbMol-v2 (26 atoms): 1,184 s on 16 vCPUs (AMD EPYC).", "ωB97X-D3(BJ) saddle search and vibrations, and single points in four functionals, in PySCF, 2 runs (26 atoms): 2,027 to 3,658 s each on 8 vCPUs (AMD EPYC, Intel Xeon).", "ωB97X-D3(BJ) relaxation of a complex, its vibrations, and single points in four functionals, in PySCF (26 atoms): 2,882 s on 8 vCPUs (AMD EPYC).", "CCSD(T) in a triple-zeta basis, and MP2 in that and a quadruple-zeta one, in PySCF (21 atoms): 8,055 s on 32 vCPUs (Intel Xeon).", "CCSD(T) in a triple-zeta basis, and MP2 in that and a quadruple-zeta one, in PySCF (5 atoms): 38 s on 4 vCPUs (AMD EPYC).", "ωB97X-D3(BJ) relaxations and vibrations, and single points in four functionals, in PySCF (15 atoms): 634 s on 16 vCPUs (AMD EPYC).", "CCSD(T) in a triple-zeta basis, and MP2 in that and a quadruple-zeta one, in PySCF (15 atoms): 2,129 s on 16 vCPUs (Intel Xeon).", "CCSD(T) in a triple-zeta basis, and MP2 in that and a quadruple-zeta one, in PySCF (11 atoms): 295 s on 8 vCPUs (AMD EPYC)."]}